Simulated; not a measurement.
{"series": "On the (111) face of a bixbyite oxide, a metal atom takes 3 Cl and then 1 N₂H₄", "what_changes": "the compound", "about": "These values are gathered from the members' own records, and the series may have further members that aren't given here. A pair of members is compared in the methods that have both. The methods disagree on it if two put it in opposite orders, each by more than any stated margin, and it's otherwise too close to tell if one is within that margin. Signs are counted likewise. A percentage is null where the mean size is within the margin. Agreement between methods doesn't show that they're right.", "quantities": [{"quantity": "the energy to take up the last ligand, in eV", "methods_and_checks": ["A model of a step in thermal atomic layer etching. Materials and reagents are varied systematically, so this pair needn't be a known or workable etch. Each value is the energy of its equation's right side less the left, so a large positive one is a very unfavourable step. What isn't in square brackets is a gas. Each gas is the one written molecule, though some would condense or form dimers, as those of Al and Ga do strongly. Plane-wave PAW DFT, with no zero-point terms. Learned potentials proposed the structures, r²SCAN+rVV10 converged them, and any other method is a single point on those. RPBE has no dispersion term, so can put a state that dispersion binds, as it does a large adsorbed molecule, far too high. This sort of step hasn't been checked against measurements on surfaces. With two or more ligands on the atom, one search alone can miss a far lower form. "], "members": [{"member": "In₂O₃", "note": "[In with 3 Cl, 3 H] + N₂H₄ → [In with 3 Cl and 1 N₂H₄, 3 H]. With 3 Cl, 3 of the surface's own O have changed site. That state's energy includes this, on which the methods can differ much. With 3 Cl, a ligand is mainly bonded to a neighbouring In atom. With 3 Cl and 1 N₂H₄, 1 Cl lies under the surface, and no way there was calculated. So that state's energy isn't that of binding on top. With 3 Cl and 1 N₂H₄, 2 of the surface's own O have changed site. That state's energy includes this, on which the methods can differ much. With 3 Cl and 1 N₂H₄, a ligand is mainly bonded to a neighbouring In atom. By a learned potential, the surface with 3 Cl on its In atom and 3 H on its O atoms is metastable by about 1.0 eV.", "r²SCAN+rVV10": -1.16, "HSE06-D3(BJ)": -1.14, "rev-vdW-DF2": -1.13, "ωB97M-V": -1.24}, {"member": "Y₂O₃", "note": "[Y with 3 Cl, 3 H] + N₂H₄ → [Y with 3 Cl and 1 N₂H₄, 3 H]. With 3 Cl, 3 of the surface's own O have changed site. That state's energy includes this, on which the methods can differ much. With 3 Cl and 1 N₂H₄, 2 of the surface's own O have changed site. That state's energy includes this, on which the methods can differ much. By a learned potential, the surface with 3 Cl and 1 N₂H₄ on its Y atom and 3 H on its O atoms is metastable by about 1.0 eV.", "r²SCAN+rVV10": -0.63, "HSE06-D3(BJ)": -0.59, "rev-vdW-DF2": -0.53, "RPBE": 0.11, "ωB97M-V": -0.66}]}, {"quantity": "the energy for the atom to leave with its ligands, in eV", "methods_and_checks": ["A model of a step in thermal atomic layer etching. Materials and reagents are varied systematically, so this pair needn't be a known or workable etch. Each value is the energy of its equation's right side less the left, so a large positive one is a very unfavourable step. What isn't in square brackets is a gas. Each gas is the one written molecule, though some would condense or form dimers, as those of Al and Ga do strongly. Plane-wave PAW DFT, with no zero-point terms. Learned potentials proposed the structures, r²SCAN+rVV10 converged them, and any other method is a single point on those. RPBE has no dispersion term, so can put a state that dispersion binds, as it does a large adsorbed molecule, far too high. This sort of step hasn't been checked against measurements on surfaces. With two or more ligands on the atom, one search alone can miss a far lower form. "], "members": [{"member": "In₂O₃", "note": "[In with 3 Cl and 1 N₂H₄, 3 H] → [vacancy, 3 H] + InCl₃(N₂H₄). With 3 Cl and 1 N₂H₄, 1 Cl lies under the surface, and no way there was calculated. So that state's energy isn't that of binding on top. With 3 Cl and 1 N₂H₄, 2 of the surface's own O have changed site. That state's energy includes this, on which the methods can differ much. With 3 Cl and 1 N₂H₄, a ligand is mainly bonded to a neighbouring In atom. By a learned potential, the surface with 3 Cl and 1 N₂H₄ on its In atom and 3 H on its O atoms is metastable by about 0.4 eV.", "r²SCAN+rVV10": 3.69, "HSE06-D3(BJ)": 3.58, "rev-vdW-DF2": 2.94, "ωB97M-V": 3.85}, {"member": "Y₂O₃", "note": "[Y with 3 Cl and 1 N₂H₄, 3 H] → [vacancy, 3 H] + YCl₃(N₂H₄). With 3 Cl and 1 N₂H₄, 2 of the surface's own O have changed site. That state's energy includes this, on which the methods can differ much. By a learned potential, the surface with 3 Cl and 1 N₂H₄ on its Y atom and 3 H on its O atoms is metastable by about 1.0 eV.", "r²SCAN+rVV10": 6.9, "HSE06-D3(BJ)": 7.02, "rev-vdW-DF2": 6.13, "RPBE": 3.61, "ωB97M-V": 7.22}]}, {"quantity": "the energy of the whole removal from this site, in eV", "methods_and_checks": ["A model of a step in thermal atomic layer etching. Materials and reagents are varied systematically, so this pair needn't be a known or workable etch. Each value is the energy of its equation's right side less the left, so a large positive one is a very unfavourable step. What isn't in square brackets is a gas. Each gas is the one written molecule, though some would condense or form dimers, as those of Al and Ga do strongly. Plane-wave PAW DFT, with no zero-point terms. Learned potentials proposed the structures, r²SCAN+rVV10 converged them, and any other method is a single point on those. RPBE has no dispersion term, so can put a state that dispersion binds, as it does a large adsorbed molecule, far too high. This sort of step hasn't been checked against measurements on surfaces. With two or more ligands on the atom, one search alone can miss a far lower form. "], "members": [{"member": "In₂O₃", "note": "[surface] + 3 HCl + N₂H₄ → [vacancy, 3 H] + InCl₃(N₂H₄).", "r²SCAN+rVV10": -2.71, "HSE06-D3(BJ)": -2.75, "rev-vdW-DF2": -2.5, "RPBE": -2.46, "ωB97M-V": -2.67}, {"member": "Y₂O₃", "note": "[surface] + 3 HCl + N₂H₄ → [vacancy, 3 H] + YCl₃(N₂H₄).", "r²SCAN+rVV10": -1.76, "HSE06-D3(BJ)": -1.7, "rev-vdW-DF2": -1.56, "RPBE": -1.86, "ωB97M-V": -1.6}], "agreement": {"margin": 0.03, "all methods but RPBE": {"on_each_member's_sign": {"agree": 2, "disagree": 0}, "on_each_pair's_order": {"agree": 1, "disagree": 0}}, "all methods": {"on_each_member's_sign": {"agree": 2, "disagree": 0}, "on_each_pair's_order": {"agree": 1, "disagree": 0}}, "HSE06-D3(BJ) against r²SCAN+rVV10": {"on_each_member's_sign": {"agree": 2, "disagree": 0}, "on_each_pair's_order": {"agree": 1, "disagree": 0}, "mean_difference": 0.01, "mean_absolute_difference_as_percent_of_the_mean_size": 2.2, "mean_absolute_difference_in_changes_between_members_as_percent_of_their_mean_size": 10.5}, "rev-vdW-DF2 against r²SCAN+rVV10": {"on_each_member's_sign": {"agree": 2, "disagree": 0}, "on_each_pair's_order": {"agree": 1, "disagree": 0}, "mean_difference": 0.205, "mean_absolute_difference_as_percent_of_the_mean_size": 9.2, "mean_absolute_difference_in_changes_between_members_as_percent_of_their_mean_size": 1.1}, "ωB97M-V against r²SCAN+rVV10": {"on_each_member's_sign": {"agree": 2, "disagree": 0}, "on_each_pair's_order": {"agree": 1, "disagree": 0}, "mean_difference": 0.1, "mean_absolute_difference_as_percent_of_the_mean_size": 4.5, "mean_absolute_difference_in_changes_between_members_as_percent_of_their_mean_size": 12.6}, "RPBE against r²SCAN+rVV10": {"on_each_member's_sign": {"agree": 2, "disagree": 0}, "on_each_pair's_order": {"agree": 1, "disagree": 0}, "mean_difference": 0.075, "mean_absolute_difference_as_percent_of_the_mean_size": 7.8, "mean_absolute_difference_in_changes_between_members_as_percent_of_their_mean_size": 36.8}}}, {"quantity": "the energy of the whole removal from the bulk crystal, in eV", "methods_and_checks": ["A model of a step in thermal atomic layer etching. Materials and reagents are varied systematically, so this pair needn't be a known or workable etch. Each value is the energy of its equation's right side less the left, so a large positive one is a very unfavourable step. What isn't in square brackets is a gas. Each gas is the one written molecule, though some would condense or form dimers, as those of Al and Ga do strongly. Plane-wave PAW DFT, with no zero-point terms. Learned potentials proposed the structures, r²SCAN+rVV10 converged them, and any other method is a single point on those. RPBE has no dispersion term, so can put a state that dispersion binds, as it does a large adsorbed molecule, far too high. This sort of step hasn't been checked against measurements on surfaces. With two or more ligands on the atom, one search alone can miss a far lower form. "], "members": [{"member": "In₂O₃", "note": "[In's share of the crystal] + 3 HCl + N₂H₄ → InCl₃(N₂H₄) + 1.5 H₂O.", "r²SCAN+rVV10": -1.48, "HSE06-D3(BJ)": -1.61, "rev-vdW-DF2": -1.58, "RPBE": -2.15, "ωB97M-V": -1.49}, {"member": "Y₂O₃", "note": "[Y's share of the crystal] + 3 HCl + N₂H₄ → YCl₃(N₂H₄) + 1.5 H₂O.", "r²SCAN+rVV10": -0.35, "HSE06-D3(BJ)": -0.3, "rev-vdW-DF2": -0.31, "RPBE": -0.98, "ωB97M-V": -0.22}], "agreement": {"margin": 0.03, "all methods but RPBE": {"on_each_member's_sign": {"agree": 2, "disagree": 0}, "on_each_pair's_order": {"agree": 1, "disagree": 0}}, "all methods": {"on_each_member's_sign": {"agree": 2, "disagree": 0}, "on_each_pair's_order": {"agree": 1, "disagree": 0}}, "HSE06-D3(BJ) against r²SCAN+rVV10": {"on_each_member's_sign": {"agree": 2, "disagree": 0}, "on_each_pair's_order": {"agree": 1, "disagree": 0}, "mean_difference": -0.04, "mean_absolute_difference_as_percent_of_the_mean_size": 9.8, "mean_absolute_difference_in_changes_between_members_as_percent_of_their_mean_size": 15.9}, "rev-vdW-DF2 against r²SCAN+rVV10": {"on_each_member's_sign": {"agree": 2, "disagree": 0}, "on_each_pair's_order": {"agree": 1, "disagree": 0}, "mean_difference": -0.03, "mean_absolute_difference_as_percent_of_the_mean_size": 7.7, "mean_absolute_difference_in_changes_between_members_as_percent_of_their_mean_size": 12.4}, "ωB97M-V against r²SCAN+rVV10": {"on_each_member's_sign": {"agree": 2, "disagree": 0}, "on_each_pair's_order": {"agree": 1, "disagree": 0}, "mean_difference": 0.06, "mean_absolute_difference_as_percent_of_the_mean_size": 7.7, "mean_absolute_difference_in_changes_between_members_as_percent_of_their_mean_size": 12.4}, "RPBE against r²SCAN+rVV10": {"on_each_member's_sign": {"agree": 2, "disagree": 0}, "on_each_pair's_order": {"agree": 1, "disagree": 0}, "mean_difference": -0.65, "mean_absolute_difference_as_percent_of_the_mean_size": 71.0, "mean_absolute_difference_in_changes_between_members_as_percent_of_their_mean_size": 3.5}}}]}